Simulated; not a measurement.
{"formula": "Mg3Cu2Ga", "space_group": "Fd-3m", "property": "plasma frequency and Fermi velocity", "method": {"name": "r²SCAN", "program": "The DFT code and BoltzTraP2 26.3.1", "known_error": "In our tests on 28 metals, its plasma frequencies missed the measured ones by 13% in the median and were mostly too high, most of all in the magnets Fe and FeSn, at 1.7 and 2.6 times the measured."}, "notes": ["BoltzTraP2 interpolated the bands from 145 irreducible k-points. The sums over the Fermi surface are at 300 K, without spin–orbit coupling. The plasma frequency is Drude's, unscreened. All electrons are taken to have one mean free path λ, which isn't calculated. Correlations that make electrons heavier are left out."], "values": {"plasma_frequency_eV": 3.11, "rms_fermi_velocity_1e5_m_per_s": 5.54, "resistivity_times_mean_free_path_1e-16_ohm_m2": 32.5}, "structure": {"origin_choice": 2, "cell": {"a": 11.64}, "sites": [["Mg", "48f", 0.4276, 0.125, 0.125], ["Cu", "32e", 0.207, 0.207, 0.207], ["Ga", "16c", 0, 0, 0]], "relaxed_in": "r²SCAN", "starting_structure": "a guess, made by putting other elements into another crystal's structure, and relaxing or resizing it with learned potentials"}, "ground_state": {"method": "r²SCAN", "program": "dft", "energy_above_hull_meV_per_atom": 0, "magnetic_order": "none"}, "notes_on_the_results": {"notes": ["On their own k-mesh, these sums have 0.20 states per eV and atom at the Fermi level."]}, "run_times": {"this_property": ["r²SCAN single point with band energies, 7 runs (24 atoms, 5×5×5 k-mesh): from 7 s (bands at 16 k-points) to 2.7 min (bands at 320 k-points) on 16 vCPUs, summing to 4.5 min.", "BoltzTraP2, band interpolation and Boltzmann transport, 4 runs (24 atoms, 10 bands): from 6 s (16 irreducible k-points) to 17 s (56 irreducible k-points) on 4 vCPUs (AMD EPYC), summing to 44 s.", "Together these used 74 vCPU-minutes."]}}